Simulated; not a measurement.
{"formula": "Sc3Mg3IrGe2", "space_group": "P-62m", "property": "orbital make-up of the electronic states", "method": {"name": "r²SCAN, with Löwdin's projections of the states", "program": "our DFT code", "known_error": "In our tests on 61 crystals, our DFT code and VASP agreed within 0.05 eV on a centre and 1 point on a share nine times in ten, but another choice of orbitals often changes a share by 10 to 60% of itself, and typically moves a centre by 0.1 eV, or by 0.3 for an early metal's d and 0.7 for a metal's p."}, "notes": ["Our DFT code projects the states on free atoms' orbitals, made orthogonal by Löwdin's method, and our own script averages over energy, so counts and shares are approximate.", "A shell's centre is the mean energy of the middle 80% of its filled states, over all its element's atoms, and its marks are the means around their 10% and 90% points. Its count includes its share of the bonds, so a formally empty shell has one too.", "Energies are from the Fermi level, and states are counted down to −12 eV, or −17 for Sc 3d, Ge 4s and Ge 4p. A shell may have gaps between its marks, so its centre is a mean and needn't be a level. Weight in a distant band can pull a mark far out, and the centre too.", "Densities of states are of both spins, and are converged to about 5%, except beside narrow peaks and in dips. Those at the Fermi level are averaged over about 0.1 eV, so beside a steep edge they take in its tail.", "The rest of the states lies in shells that aren't named, such as most elements' outer s, or in no orbital, as between the atoms. Most metals' empty p shells aren't projected on, so their neighbours' counts and shares take in part of that weight.", "The d shell of Sc is wide enough to take in part of the neighbours' states, so its weight in the filled states and at the Fermi level can be too high.", "These states are calculated without spin–orbit coupling, which would split Ir 5d."], "structure": {"cell": {"a": 6.957, "c": 4.093}, "sites": [["Sc", "3f", 0.4083, 0, 0], ["Mg", "3g", 0.7567, 0, 0.5], ["Ir", "1a", 0, 0, 0], ["Ge", "2d", "1/3", "2/3", 0.5]], "relaxed_in": "r²SCAN", "starting_structure": "a guess, made by putting other elements into another crystal's structure, and relaxing or resizing it with learned potentials"}, "values": {"filled_shells": {"Sc 3d": {"electrons_per_atom": 1.9, "centre_eV": -1.69, "lower_mark_eV": -4.8, "upper_mark_eV": -0.2}, "Ir 5d": {"electrons_per_atom": 8.5, "centre_eV": -2.3, "lower_mark_eV": -3.2, "upper_mark_eV": -1.4}, "Ge 4s": {"electrons_per_atom": 1.5, "centre_eV": -8.63, "lower_mark_eV": -9.4, "upper_mark_eV": -5.5}, "Ge 4p": {"electrons_per_atom": 3.8, "centre_eV": -2.35, "lower_mark_eV": -4.2, "upper_mark_eV": -0.9}}, "states_at_the_fermi_level_per_eV_per_atom": 0.48, "mean_states_per_eV_per_atom_in_ranges_from_the_fermi_level": {"−1.5 to 0 eV": 0.56, "−0.3 to 0 eV": 0.52, "0 to 0.3 eV": 0.36, "0 to 1.5 eV": 0.51}, "shares_at_the_fermi_level_percent": {"Sc 3d": 45, "Ge 4p": 15, "Ir 5d": 6, "the rest": 33}, "states_at_the_fermi_level_per_eV_per_atom_of_its_element": {"Sc 3d": 0.65, "Ir 5d": 0.28, "Ge 4s": 0.01, "Ge 4p": 0.32}}, "ground_state": {"method": "r²SCAN", "program": "our DFT code", "energy_above_hull_meV_per_atom": 0, "magnetic_order": "none"}, "notes_on_the_results": {"notes": ["Within 1.5 eV of the Fermi level the density of states, per eV and atom and averaged over about 0.1 eV, is highest (1.17) at +1.40 eV. Within 1.5 eV of the Fermi level it is lowest (0.21) at +0.65 eV."]}, "run_times": {"this_property": ["Our DFT code, r²SCAN single point with density of states (9 atoms, 324 k-points, 1,936-point k-mesh for the density of states): 19 s on 16 vCPUs (AMD EPYC)."]}}